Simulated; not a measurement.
{"formula": "YCu6O8Br", "space_group": "Fm-3m", "property": "orbital make-up of the electronic states", "method": {"name": "r²SCAN, with Löwdin's projections of the states", "program": "our DFT code", "known_error": "In our tests on 61 crystals, our DFT code and VASP agreed within 0.05 eV on a centre and 1 point on a share nine times in ten, but another choice of orbitals often changes a share by 10 to 60% of itself, and typically moves a centre by 0.1 eV, or by 0.3 for an early metal's d and 0.7 for a metal's p."}, "notes": ["Our DFT code projects the states on free atoms' orbitals, made orthogonal by Löwdin's method, and our own script averages over energy, so counts and shares are approximate.", "A shell's centre is the mean energy of the middle 80% of its filled states, over all its element's atoms, and its marks are the means around their 10% and 90% points. Its count includes its share of the bonds, so a formally empty shell has one too.", "What a shell has below the lowest energy that is counted, as in the 2s bands of N, O and F, is left out, so its count can be short.", "Energies are from the Fermi level, and states are counted down to −12 eV. A shell may have gaps between its marks, so its centre is a mean and needn't be a level. Weight in a distant band can pull a mark far out, and the centre too.", "Densities of states are of both spins, and are converged to about 5%, except beside narrow peaks and in dips. Those at the Fermi level are averaged over about 0.1 eV, so beside a steep edge they take in its tail.", "The rest of the states lies in shells that aren't named, such as most elements' outer s, or in no orbital, as between the atoms. Most metals' empty p shells aren't projected on, so their neighbours' counts and shares take in part of that weight.", "The d shell of Y is wide enough to take in part of the neighbours' states, so its weight in the filled states and at the Fermi level can be too high.", "These states are calculated without spin–orbit coupling, which would split Br 4p.", "The remaining notes are on the crystal's structure and ground state.", "Without a U, r²SCAN can turn an insulating oxide or halide with moments into a metal.", "r²SCAN can give a metal moments that are too large, or that the real one lacks, and can choose the wrong order."], "caution": "The crystal's structure or ground state is in some doubt; see the notes after the results.", "structure": {"cell": {"a": 9.197}, "sites": [["Y", "4a", 0, 0, 0], ["Cu", "24d", 0, 0.25, 0.25], ["Br", "4b", 0.5, 0.5, 0.5], ["O", "32f", 0.1446, 0.1446, 0.1446]], "relaxed_in": "r²SCAN", "starting_structure": "a guess, made by putting other elements into another crystal's structure, and relaxing or resizing it with learned potentials"}, "values": {"filled_shells": {"Y 4d": {"electrons_per_atom": 1.1, "centre_eV": -4.5, "lower_mark_eV": -6.7, "upper_mark_eV": -1.7}, "Cu 3d": {"electrons_per_atom": 9.2, "centre_eV": -2.98, "lower_mark_eV": -5.6, "upper_mark_eV": -1.5}, "Br 4p": {"electrons_per_atom": 5.7, "centre_eV": -2.35, "lower_mark_eV": -3.9, "upper_mark_eV": -1.1}, "O 2p": {"electrons_per_atom": 5.0, "centre_eV": -4.02, "lower_mark_eV": -6.4, "upper_mark_eV": -1.2}}, "states_at_the_fermi_level_per_eV_per_atom": 0.11, "mean_states_per_eV_per_atom_in_ranges_from_the_fermi_level": {"−1.5 to 0 eV": 0.56, "−0.3 to 0 eV": 0.24, "0 to 0.3 eV": 0.17, "0 to 1.5 eV": 0.26}, "shares_at_the_fermi_level_percent": {"O 2p": 51, "Cu 3d": 42, "Br 4p": 1, "the rest": 5}, "states_at_the_fermi_level_per_eV_per_atom_of_its_element": {"Y 4d": 0.009, "Cu 3d": 0.13, "Br 4p": 0.026, "O 2p": 0.12}}, "ground_state": {"method": "r²SCAN", "program": "our DFT code", "energy_above_hull_meV_per_atom": 0, "magnetic_order": "ferrimagnetic"}, "notes_on_the_results": {"notes": ["Within 1.5 eV of the Fermi level the density of states, per eV and atom and averaged over about 0.1 eV, is highest (1.28) at −1.30 eV. Within 1.5 eV of the Fermi level it is lowest (0.11) at the Fermi level.", "The remaining notes are on the crystal's structure and ground state.", "In its magnetic order, a distortion strains the crystal by up to 0.3% and shifts atoms by up to 0.03 Å, which is averaged out in the structure that is given."]}, "run_times": {"this_property": ["Our DFT code, r²SCAN single point with density of states (16 atoms, 7×7×7 k-mesh, 13×13×13 k-mesh for the density of states, spin-polarised): 2.6 min on 16 vCPUs (Intel Xeon)."]}}